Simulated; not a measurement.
{"film": "amorphous In–Ga–Zn oxide (In:Ga:Zn = 2:1:3)", "defect": "one H in an oxygen vacancy", "series": "Single H atoms in oxygen vacancies in amorphous In–Ga–Zn oxide (In:Ga:Zn = 2:1:3), from site to site", "method": "Plane-wave PAW DFT in our DFT code, at the one k-point (¼, ¼, ¼) and at the film's own fixed lattice. r²SCAN found the structures, with the middle of a smooth cutoff at 330 eV in the searches and then at 540 eV. HSE06, DD-PBE0 and HISS are single points at those structures, at 510 eV. DD-PBE0 has 1/ε∞ = 0.26 of exact exchange, by the film's calculated ε∞, and HISS is a double range-separated hybrid. An even number of electrons was relaxed without spin, and then tested for a lower magnetic state in r²SCAN, but in the hybrids only at saddles with a narrow gap. \"HSE06, relaxed\" is no single point, but has each structure converged again in HSE06. At each charge DFT relaxed starting structures about the site, and for a full shell that stayed there a learned potential proposed more. The lowest form at the site was taken, which needn't be the lowest in the cell. Where hops were searched, it then settled, step by step, into any lower minimum that it reaches with its electrons kept, either over less than 0.2 eV or, if that minimum is no hop away, by a way no higher than its lowest hop. Values are for the settled form unless they say otherwise. Only forms with the H on metal were searched, and a hydroxyl beside trapped electrons may lie lower. Further electrons count as the defect's if a metal within 4.2 Å of the H has a good share of them, so their trap may be a new bond beside it. Some starts at −1 moved metals or an O by 1 to 3 Å to make room for one, and how fast such a form arises is unknown. The learned potential followed up only the first round of those starts, and only where that gave a new or lower form. A hop moves an O or H by over 1.5 Å to another site, or changes what an H is bonded to. It keeps any trapped electrons at every minimum and saddle on its way, and in r²SCAN has a barrier back of at least 0.15 eV. Its barrier is r²SCAN's highest saddle over the start, with no zero-point energy or correction for images. Where it has several, those within 0.1 eV of that one were tested too, and some lower ones, as where its prefactor is large. Its rate adds the waiting time over any of them that lengthens the wait by a quarter or more in some method. An untested one may still be the slowest. A rate is along that one way, and counts no time in any minimum but the start. A hop's end may fall further. A single hop may be undone, so these aren't the activation energies of diffusion. Climbing-image nudged elastic bands (NEBs) ran towards the likeliest neighbouring minima. A saddle was sought at each hump, and any that converged was relaxed down both sides, until saddles, or NEBs with no hump, joined the two ends, or a few rounds had run. The lowest hops found are given, with each sort of end in turn. Rates are from harmonic transition-state theory with quantum modes and no thermal expansion, times Skodje and Truhlar's tunnelling factor for a parabolic barrier. A prefactor is one saddle's rate divided by exp(−barrier/kT), so it includes the zero-point energy, which the barrier leaves out. Every method's rate has r²SCAN's prefactor, in which any other mode within 15 cm⁻¹ of zero counts as 15. The modes are the whole cell's, at the lower cutoff. Structures and charges are r²SCAN's. In, Ga and Zn count as bonded to O within 2.65, 2.35 and 2.5 Å, and to H within 2.45, 2.2 and 2.25. A bond to O is broken or made if it passes that by 0.15 Å on both sides. Coordinates are in Å from the O, the vacant site, the H or the middle of two H.", "film's_making": "The film is modelled by 7 cubic, periodic and stoichiometric cells of 162 atoms, with no surface and no hydrogen of their own. A learned potential cooled each from a melt, at 10 K/ps from 1,900 to 700 K, at no pressure. 3 more of this film's cells were dropped for beginning to crystallise. r²SCAN relaxed the cells to zero pressure, though a cube keeps a shear stress of about 1 GPa, and aged them: it put a vacancy (neutral, and +2) or a proton at each O, or a hydride beside each metal atom, relaxed, undid that and relaxed again, and kept any form that was over 0.04 eV lower with no O–O or metal–metal bond. A wider search can still find lower ones. A sputtered or ALD film isn't made so, and its structure may differ.", "known_errors": "At 34 sites r²SCAN's search was repeated with twice the effort and another seed. Of their 50 lowest barriers, 37 stayed within 0.05 eV. The rest moved by a median of 24%, and three several-fold, mostly as the defect began in another form. At the full cutoff and with opposite finite differences, 12 hops' r²SCAN prefactors moved by 0.08 of a decade (root mean square; 20%), but the harmonic approximation itself wasn't tested. Converged again in cells eight times as large, in r²SCAN at the lower cutoff, 61 barriers moved by 0.10 eV (root mean square; 12% of their mean), and most where the defect rearranges the film widely. Nine more had saddles whose filled level lay over r²SCAN's conduction edge or within 0.3 eV of it, and at least four of those ionised. Even with their electrons kept at the defect, the nine fell by 25% on average (17% in HSE06 at those structures), and two by over 75%. At the same structures, 31 r²SCAN barriers differed in VASP by 0.05 eV (root mean square; 6%). Against the RPA at the same structures, 36 barriers of defects with H were on average 12% lower in r²SCAN, and 7 to 8% in HSE06 and DD-PBE0, while HISS's scattered by 12%. For 24 of bare vacancies, the root mean square difference was 5% in HSE06 and DD-PBE0, 10% in r²SCAN and 14% in HISS.", "lab_check": "We found no measured barrier or rate that is known to be this defect's, so these values are unchecked. Models of films' anneals and transistors' drift that were built on like calculations have missed their tests against measurements.", "cell": {"atoms": "In24 Ga12 Zn36 O90", "side_Å": 12.69, "film's_density_g/cm³": 6.06}, "site": "cell 3, site 151 (In3), an O that was chosen at random, apart from its cell's others", "charges": [{"charge": "+1", "start": {"vacant_O_site_in_the_perfect_film": {"its_metals_(and_how_many_O_each_has)": "In at 2.10 Å (6 O), In at 2.16 Å (5 O), In at 2.23 Å (6 O)", "Bader_charge_e": -1.28, "electron's_potential_energy_over_the_mean_at_O_eV": 0.11}, "hydrogen_is": "H on metal", "hydrogen": [{"nearest_O_Å": 2.669, "its_metals": "In at 1.89 Å (5 O), In at 2.08 Å (4 O)", "Bader_charge_e": -0.47}]}, "search": "36 relaxations at neighbouring places, 19 NEBs and 23 saddles", "hops": [{"hop": "from H on metal to a hydroxyl", "saddles_on_the_way": 1, "H_moves_Å": [2.69], "film's_change": {"furthest_move": "In by 0.37 Å"}, "saddle": {"its_unstable_mode_moves_most": "H", "hydrogen": [{"nearest_O_Å": 1.435, "next_O_Å": 2.73, "between_those_O_Å": 3.01, "nearest_O's_metals": "Zn at 2.06 Å (4 O), In at 2.16 Å (4 O), In at 2.17 Å (6 O)", "its_metals": "In at 1.92 Å (5 O), In at 2.16 Å (4 O)", "Bader_charge_e": -0.09}], "atoms_within_3.5_Å_of_the_moving_H_xyz": "H 0.00 0.00 0.00; O 0.83 -0.20 1.15; In -1.26 1.21 -0.79; In 0.54 -2.09 0.13; Zn -0.68 0.43 2.41; O -1.22 2.00 1.40; O 0.60 2.59 -0.93; Zn 2.38 1.93 -1.22; Zn 0.23 3.15 0.97; O -2.50 -0.44 2.19; In 2.60 0.55 2.17; O -0.86 1.19 -3.11; O -3.31 0.99 -0.02", "imaginary_wavenumber_cm⁻¹": 1244}, "end": {"hydrogen_is": "a hydroxyl", "hydrogen": [{"nearest_O_Å": 0.971, "next_O_Å": 2.22, "between_those_O_Å": 3.19, "nearest_O's_metals": "Zn at 2.14 Å (4 O), In at 2.15 Å (6 O), In at 2.35 Å (4 O)", "Bader_charge_e": 0.55}], "trapped_electrons": {"of_the_highest_filled_level": "In with 4 O has 19% (and gains 0.55 e), In with 5 O has 17% (and gains 0.54 e)", "closest_of_those_metals": "In–In at 3.20 Å, against 3.63 in the perfect film"}}, "end_over_the_start_eV": {"r²SCAN": -0.33, "HSE06": -0.41, "DD-PBE0": -0.4, "HISS": -0.3, "HSE06, relaxed": -0.42}, "barrier_eV": {"r²SCAN": 1.11, "HSE06": 1.16, "DD-PBE0": 1.18, "HISS": 1.37, "HSE06, relaxed": 1.16}, "barrier's_range_across_methods": {"eV": 0.25, "percent_of_their_mean": 21}, "zero-point_change_eV": -0.05, "rates": {"100 °C": {"prefactor_THz": 170.0, "log10_of_the_rate_per_second": {"r²SCAN": -0.8, "HSE06": -1.4, "DD-PBE0": -1.8, "HISS": -4.2, "HSE06, relaxed": -1.4}, "range_in_decades": 3.4, "H's_rate_over_D's": 3.3}, "250 °C": {"prefactor_THz": 68.0, "log10_of_the_rate_per_second": {"r²SCAN": 3.1, "HSE06": 2.7, "DD-PBE0": 2.4, "HISS": 0.7, "HSE06, relaxed": 2.7}, "range_in_decades": 2.4, "H's_rate_over_D's": 2.0}, "400 °C": {"prefactor_THz": 50.0, "log10_of_the_rate_per_second": {"r²SCAN": 5.4, "HSE06": 5.0, "DD-PBE0": 4.8, "HISS": 3.5, "HSE06, relaxed": 5.0}, "range_in_decades": 1.9, "H's_rate_over_D's": 1.7}}}, {"hop": "from H on metal to a hydroxyl", "saddles_on_the_way": 1, "H_moves_Å": [2.22], "film's_change": {"furthest_move": "Zn by 0.47 Å", "bonds_broken": "1 In–O and 1 Zn–O"}, "saddle": {"its_unstable_mode_moves_most": "H", "hydrogen": [{"nearest_O_Å": 1.527, "its_metals": "In at 1.80 Å (4 O)", "Bader_charge_e": -0.05}], "atoms_within_3.5_Å_of_the_moving_H_xyz": "H 0.00 0.00 0.00; O 0.22 0.78 -1.30; In -0.33 0.82 1.57; Zn -1.39 0.23 -2.28; In 1.94 -0.25 -1.86; O 1.44 -2.14 -1.27; In -0.53 -2.75 -0.72; O -1.01 2.70 0.52; O 1.56 2.18 1.19; In 0.75 2.85 -0.67; O -1.74 -1.63 -1.93; O -2.89 1.13 -1.19; O -2.44 0.66 2.19; O 3.40 0.07 -0.43", "imaginary_wavenumber_cm⁻¹": 1074}, "end": {"hydrogen_is": "a hydroxyl", "hydrogen": [{"nearest_O_Å": 0.98, "next_O_Å": 2.74, "between_those_O_Å": 3.06, "nearest_O's_metals": "Zn at 2.05 Å (4 O), In at 2.21 Å (4 O), In at 2.38 Å (6 O)", "Bader_charge_e": 0.49}], "trapped_electrons": {"of_the_highest_filled_level": "In with 4 O has 22% (and gains 0.85 e), In with 4 O has 8% (and gains 0.24 e)", "closest_of_those_metals": "In–In at 3.29 Å, against 3.63 in the perfect film"}}, "end_over_the_start_eV": {"r²SCAN": 0.3, "HSE06": 0.26, "DD-PBE0": 0.28, "HISS": 0.44, "HSE06, relaxed": 0.26}, "barrier_eV": {"r²SCAN": 1.24, "HSE06": 1.28, "DD-PBE0": 1.3, "HISS": 1.45, "HSE06, relaxed": 1.28}, "barrier's_range_across_methods": {"eV": 0.21, "percent_of_their_mean": 16}, "zero-point_change_eV": -0.03, "rates": {"100 °C": {"prefactor_THz": 120.0, "log10_of_the_rate_per_second": {"r²SCAN": -2.6, "HSE06": -3.3, "DD-PBE0": -3.5, "HISS": -5.5, "HSE06, relaxed": -3.3}, "range_in_decades": 2.9, "H's_rate_over_D's": 2.2}, "250 °C": {"prefactor_THz": 71.0, "log10_of_the_rate_per_second": {"r²SCAN": 1.9, "HSE06": 1.5, "DD-PBE0": 1.3, "HISS": -0.1, "HSE06, relaxed": 1.5}, "range_in_decades": 2.1, "H's_rate_over_D's": 1.7}, "400 °C": {"prefactor_THz": 59.0, "log10_of_the_rate_per_second": {"r²SCAN": 4.5, "HSE06": 4.2, "DD-PBE0": 4.0, "HISS": 2.9, "HSE06, relaxed": 4.2}, "range_in_decades": 1.6, "H's_rate_over_D's": 1.5}}}, {"hop": "H moves among the metals", "saddles_on_the_way": 1, "H_moves_Å": [3.97], "film's_change": {"furthest_move": "O by 0.48 Å", "bonds_broken": "1 In–O", "bonds_made": "1 Zn–O"}, "saddle": {"its_unstable_mode_moves_most": "H", "hydrogen": [{"nearest_O_Å": 2.265, "its_metals": "In at 1.76 Å (4 O), In at 1.98 Å (4 O)", "Bader_charge_e": -0.39}], "atoms_within_3.5_Å_of_the_moving_H_xyz": "H 0.00 0.00 0.00; In -0.86 -1.46 0.48; In 1.60 1.11 -0.36; O -0.05 2.22 0.43; O 2.09 -0.87 0.25; O -2.24 -0.24 -0.53; Zn -1.57 1.52 -0.83; Zn 1.83 -1.59 -1.54; O 0.63 -0.95 -2.98; O -0.03 -3.15 -0.52; O 0.08 -2.15 2.36; O 1.59 1.78 -2.37", "imaginary_wavenumber_cm⁻¹": 378}, "end": {"hydrogen_is": "H on metal", "hydrogen": [{"nearest_O_Å": 2.42, "its_metals": "Zn at 1.68 Å (4 O), In at 1.90 Å (4 O)", "Bader_charge_e": -0.4}]}, "end_over_the_start_eV": {"r²SCAN": 2.11, "HSE06": 2.19, "DD-PBE0": 2.21, "HISS": 2.42, "HSE06, relaxed": 2.18}, "barrier_eV": {"r²SCAN": 2.44, "HSE06": 2.54, "DD-PBE0": 2.56, "HISS": 2.81, "HSE06, relaxed": 2.52}, "barrier's_range_across_methods": {"eV": 0.37, "percent_of_their_mean": 14}, "zero-point_change_eV": -0.04, "rates": {"100 °C": {"prefactor_THz": 250.0, "log10_of_the_rate_per_second": {"r²SCAN": -18.6, "HSE06": -19.9, "DD-PBE0": -20.2, "HISS": -23.6, "HSE06, relaxed": -19.7}, "range_in_decades": 5.0, "H's_rate_over_D's": 1.1}, "250 °C": {"prefactor_THz": 250.0, "log10_of_the_rate_per_second": {"r²SCAN": -9.1, "HSE06": -10.1, "DD-PBE0": -10.3, "HISS": -12.7, "HSE06, relaxed": -9.9}, "range_in_decades": 3.6, "H's_rate_over_D's": 1.2}, "400 °C": {"prefactor_THz": 260.0, "log10_of_the_rate_per_second": {"r²SCAN": -3.9, "HSE06": -4.6, "DD-PBE0": -4.8, "HISS": -6.7, "HSE06, relaxed": -4.5}, "range_in_decades": 2.8, "H's_rate_over_D's": 1.2}}}]}], "note_on_the_runs": "A run of rough relaxations has up to four, with the time of all and the steps of the longest.", "run_times": ["rough r²SCAN relaxations of a search, in our DFT code, 9 runs (162 atoms): 470 to 837 s each on 4 vCPUs (AMD EPYC, Intel Xeon).", "rough r²SCAN bands, with their saddles and descents, in our DFT code, 15 runs (162 atoms): 295 to 3,879 s each on 8 vCPUs (AMD EPYC, Intel Xeon).", "rough r²SCAN bands, with their saddles and descents, in our DFT code, 4 runs (162 atoms): 868 to 2,180 s each on 4 vCPUs (AMD EPYC, Intel Xeon).", "r²SCAN saddle search and single point, in our DFT code, 3 runs (162 atoms): 241 to 346 s each on 8 vCPUs (AMD EPYC, Intel Xeon).", "single points in HSE06, DD-PBE0, HISS, with the search for lower states, in our DFT code, 6 runs (162 atoms): 44 to 80 s each on one H100.", "HSE06 saddle search and single point, in our DFT code, 3 runs (162 atoms): 30 to 33 s each on one H100.", "r²SCAN relaxation and single point, in our DFT code, 3 runs (162 atoms): 195 to 337 s each on 8 vCPUs (AMD EPYC, Intel Xeon).", "HSE06 relaxation and single point, in our DFT code, 3 runs (162 atoms): 25 to 40 s each on one H100.", "the whole cell's rough r²SCAN force constants, by finite differences, in our DFT code, 4 runs (162 atoms): 171 to 199 s each on one H100."]}